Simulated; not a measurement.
{"material": "F-43m BP(110) on P-3m1 Hf₂N₂S(0001)", "family": "junctions of semiconductors and insulators", "design": {"substrate": "Hf2N2S", "film": "BP", "fit": 1}, "method": "One abrupt interface between two stoichiometric slabs in vacuum, at 0 K, with the film strained to the substrate. Indices are on the axes of each space group's standard setting. Each crystal was relaxed beforehand in r²SCAN+rVV10 in VASP. The learned potential PET-MAD ranked its faces and endings, and with D3 chose the arrangement, and but for magnetic metals and some other magnets set the film's thinning and inner displacements and each slab's far face, which DFT holds as they are. r²SCAN+rVV10 in our DFT code (PAW, 480 eV, dipole correction) relaxed up to 6 Å on each side of the interface, and the same atoms of each slab alone, for up to three pairs of endings. The values are those of the pair with the highest work of separation less the cost of its two cuts, which is the potential's less what the bare slabs gain in DFT. Band edges are those of the unstrained bulk crystals in HSE06, plus any spin–orbit shift from r²SCAN in VASP, lined up by the atoms' potentials in each slab's middle, and followed to the interface along any field there.", "check_against_measurements": {"summary": "The valence offsets were compared with published measurements on 103 pairs, whatever face was measured, and the conduction offsets on 40, many of them derived from measured gaps. They were 0.91 and 0.93 eV off (root mean square). Half of the valence offsets were within 0.38 eV, but 19 missed by over 1 eV, and the worst by 3.9 eV. Sorted afterwards, those with a face that is said to be made neutral by a partly filled plane, or with a warning of a field, did no better than predicting no change, and those with a gap of over 6 eV were about 1.2 eV off. The work and the dipole are unchecked. About a fifth of the library was added after this comparison: most of its magnets, ordered alloys and semimetals, every crystal of over 24 atoms, and those with Pr, Nd or a noble gas.", "properties": {"valence offset": {"bar": "missed, with a mean error in a change of 0.92 eV, against a bar of 0.35 and 1.76 for predicting no change", "least_change_taken_as_resolved": "0.95 eV"}, "conduction offset": {"bar": "missed, with a mean error in a change of 0.70 eV, against a bar of 0.35 and 1.42 for predicting no change", "least_change_taken_as_resolved": "0.95 eV"}}}, "known_limit": "Our DFT code often warns that a k-mesh, which is shifted off Γ, lacks the crystal's symmetry. For 107 bulk crystals with that warning, the HSE06 gaps were within 0.1 eV of VASP's. Its effect on the slabs is untested.", "warnings": ["Nothing tests how far the two crystals would react in time, or whether this interface could be grown. Other faces, endings or oxygen contents can give very different values."], "substrate": {"formula": "Hf2N2S", "space_group": "P-3m1", "lattice_lengths_A": [3.571, 3.571, 6.394], "face": "(0001)", "cells_in_the_ending": 1, "outer_planes_before_relaxing": "N, Hf at 0.4 Å, S at 2.3 Å", "on_the_relaxed_bare_face": "each element's outermost atom lies at a depth of 0.0 Å for N, 0.5 Å for Hf and 2.4 Å for S", "hse06_gap_eV": 1.75, "r2scan_rvv10_gap_without_spin_orbit_coupling_eV": 1.18, "spin_orbit_coupling_included": true, "bare_ionisation_energy_eV": 6.06, "bare_electron_affinity_eV": 4.31}, "film": {"formula": "BP", "space_group": "F-43m", "lattice_lengths_A": [4.527, 4.527, 4.527], "face": "(110)", "cells_in_the_ending": 1, "outer_planes_before_relaxing": "BP, BP at 1.6 Å", "on_the_relaxed_bare_face": "each element's outermost atom lies at a depth of 0.0 Å for P and 0.5 Å for B", "note": "The lattice lengths are the unstrained crystal's, and the bare levels the strained film's.", "hse06_gap_eV": 1.95, "r2scan_rvv10_gap_without_spin_orbit_coupling_eV": 1.38, "spin_orbit_coupling_included": false, "bare_ionisation_energy_eV": 5.87, "bare_electron_affinity_eV": 3.92}, "fit": "4 cells of BP(110) on 5 of Hf₂N₂S(0001), with [1-10] along [1-100], in 55.2 Å² and 212 atoms; the film is strained by −1.4% and −3.4% in the plane and +0.7% along its normal", "values": {"valence_offset_eV": 0.91, "conduction_offset_eV": 1.11, "work_of_separation_J_per_m2": 1.21, "shortest_distance_across_A": 1.57, "interface_dipole_eV": 0.73, "alignment": "staggered (type II), with the lower conduction edge in Hf₂N₂S and the higher valence edge in BP"}, "standard_errors": {}, "definitions": {"valence_offset_eV": "The film's valence edge less the substrate's.", "conduction_offset_eV": "The film's conduction edge less the substrate's.", "work_of_separation_J_per_m2": "The energy to part the interface into two relaxed slabs, with the film still strained.", "shortest_distance_across_A": "The shortest distance between an atom of the substrate and one of the film.", "interface_dipole_eV": "How far joining raises the film's levels against the substrate's, from where a common vacuum level puts them."}, "search": ["the learned potential PET-MAD, with D3's dispersion, relaxed 32 placings, and has a work of separation of 1.27 J/m² for this one", "Hf₂N₂S ends, before relaxing and in one cell of its face, in N, Hf at 0.4 Å, S at 2.3 Å", "BP ends, before relaxing and in one cell of its face, in BP, BP at 1.6 Å"], "other_endings": [], "bonding": "shortest distance across 1.57 Å (B–N, the film's atom first); contacts within 1.17 times their covalent radii and 0.7 Å of both atoms' shortest: B–N 5.4 per nm² at 1.57–1.61 Å, P–Hf 9.1 per nm² at 2.53–3.06 Å", "structure": {"cell_A": [[0.0, 6.185, 0.0], [-8.927, -3.092, 0.0], [0.0, 0.0, 60.48]], "symbols": "N Hf S Hf N N Hf S Hf N N Hf S Hf N N Hf S Hf N N Hf S Hf N N Hf S Hf N N Hf S Hf N N Hf S Hf N N Hf S Hf N N Hf S Hf N N Hf S Hf N N Hf S Hf N N Hf S Hf N N Hf S Hf N N Hf S Hf N N Hf S Hf N N Hf S Hf N N Hf S Hf N N Hf S Hf N N Hf S Hf N B P B P B P B P B P B P B P B P B P B P B P B P B P B P B P B P B P B P B P B P B P B P B P B P B P B P B P B P B P B P B P B P B P B P B P B P B P B P B P B P B P B P B P B P B P B P B P B P B P B P B P B P B P B P B P B P", "substrate_atoms": 100, "positions_from_the_learned_potential_A": [[-7.14, 2.06, 6.76], [-5.36, 1.03, 7.29], [-7.14, 0.0, 9.19], [-7.14, 2.06, 11.07], [-5.36, 1.03, 11.52], [-7.14, 2.06, 13.24], [-5.36, 1.03, 13.69], [-7.14, 0.0, 15.58], [-7.14, 2.06, 17.47], [-5.36, 1.03, 17.92], [-7.14, 2.06, 19.64], [-5.36, 1.03, 20.08], [-7.14, 0.0, 21.97], [-7.14, 2.06, 23.86], [-5.36, 1.03, 24.31], [-7.14, 2.08, 26.04], [-5.37, 1.01, 26.46], [-7.13, -0.04, 28.26], [-7.15, 2.07, 30.09], [-5.51, 1.01, 30.56], [-3.57, 2.06, 6.76], [-1.79, 1.03, 7.29], [-3.57, 0.0, 9.19], [-3.57, 2.06, 11.07], [-1.79, 1.03, 11.52], [-3.57, 2.06, 13.24], [-1.79, 1.03, 13.69], [-3.57, 0.0, 15.58], [-3.57, 2.06, 17.47], [-1.79, 1.03, 17.92], [-3.57, 2.06, 19.64], [-1.79, 1.03, 20.08], [-3.57, 0.0, 21.97], [-3.57, 2.06, 23.86], [-1.79, 1.03, 24.31], [-3.59, 2.05, 26.03], [-1.8, 1.04, 26.46], [-3.53, -0.04, 28.44], [-3.69, 2.08, 30.22], [-2.1, 1.02, 31.11], [-5.36, -1.03, 6.76], [-3.57, 4.12, 7.29], [-5.35, 3.1, 9.19], [-5.36, -1.03, 11.07], [-3.57, 4.12, 11.52], [-5.36, -1.03, 13.24], [-3.57, 4.12, 13.69], [-5.36, 3.09, 15.58], [-5.36, -1.03, 17.47], [-3.57, 4.12, 17.92], [-5.36, -1.03, 19.64], [-3.57, 4.12, 20.08], [-5.36, 3.09, 21.97], [-5.36, -1.03, 23.86], [-3.57, 4.12, 24.31], [-5.33, -1.04, 26.01], [-3.56, 4.12, 26.47], [-5.36, 3.17, 28.41], [-5.25, -0.98, 30.33], [-3.15, 4.09, 30.91], [-0.0, 2.06, 6.76], [-7.14, -2.06, 7.29], [-8.93, -3.09, 9.19], [-0.0, 2.06, 11.07], [-7.14, -2.06, 11.52], [-0.0, 2.06, 13.24], [-7.14, -2.06, 13.69], [0.0, 0.0, 15.58], [-0.0, 2.06, 17.47], [-7.14, -2.06, 17.92], [-0.0, 2.06, 19.64], [-7.14, -2.06, 20.08], [0.0, 0.0, 21.97], [-0.0, 2.06, 23.86], [-7.14, -2.06, 24.31], [-0.01, 2.05, 26.0], [-7.14, -2.03, 26.45], [-0.01, 0.1, 28.39], [-0.07, 2.09, 30.25], [-7.03, -2.01, 30.96], [-1.79, 5.16, 6.76], [-0.0, 4.12, 7.29], [-1.78, 3.1, 9.19], [-1.79, 5.15, 11.07], [-0.0, 4.12, 11.52], [-1.79, 5.15, 13.24], [-0.0, 4.12, 13.69], [-1.79, 3.09, 15.58], [-1.79, 5.15, 17.47], [-0.0, 4.12, 17.92], [-1.79, 5.15, 19.64], [-0.0, 4.12, 20.08], [-1.79, 3.09, 21.97], [-1.79, 5.15, 23.86], [-0.0, 4.12, 24.31], [-1.77, 5.15, 26.04], [-8.92, 1.01, 26.46], [-1.84, 3.01, 28.36], [-1.59, 5.23, 30.28], [-8.85, 0.95, 30.33], [-1.1, 2.55, 53.22], [-2.05, 4.1, 53.72], [-3.07, 4.1, 51.96], [-8.65, -0.54, 51.93], [-0.84, 2.55, 50.31], [-1.97, 4.1, 50.33], [-3.07, 4.1, 48.71], [-8.67, -0.54, 48.71], [-0.84, 2.55, 47.1], [-1.97, 4.1, 47.1], [-3.07, 4.1, 45.49], [-8.67, -0.54, 45.49], [-0.84, 2.55, 43.88], [-1.97, 4.1, 43.88], [-3.07, 4.1, 42.27], [-8.67, -0.54, 42.27], [-0.84, 2.55, 40.65], [-1.97, 4.1, 40.65], [-3.07, 4.1, 39.04], [-8.67, -0.54, 39.04], [-0.84, 2.55, 37.44], [-1.97, 4.1, 37.41], [-3.06, 4.1, 35.77], [-8.68, -0.54, 35.85], [-0.86, 2.55, 34.26], [-1.97, 4.1, 34.12], [-3.22, 4.1, 32.51], [-8.66, -0.53, 32.71], [-5.56, -0.54, 53.22], [-6.51, 1.01, 53.72], [-7.53, 1.01, 51.96], [-4.19, -0.54, 51.93], [-5.3, -0.54, 50.31], [-6.44, 1.01, 50.33], [-7.53, 1.01, 48.71], [-4.2, -0.54, 48.71], [-5.3, -0.54, 47.1], [-6.44, 1.01, 47.1], [-7.53, 1.01, 45.49], [-4.2, -0.54, 45.49], [-5.3, -0.54, 43.88], [-6.44, 1.01, 43.88], [-7.53, 1.01, 42.27], [-4.2, -0.54, 42.27], [-5.3, -0.54, 40.65], [-6.44, 1.01, 40.65], [-7.53, 1.01, 39.04], [-4.2, -0.54, 39.04], [-5.3, -0.54, 37.44], [-6.42, 1.01, 37.45], [-7.54, 1.01, 35.88], [-4.2, -0.54, 35.84], [-5.31, -0.52, 34.26], [-6.42, 1.01, 34.3], [-7.71, 1.05, 32.95], [-4.25, -0.5, 32.68], [-1.1, 5.65, 53.22], [-2.05, 1.01, 53.72], [-3.07, 1.01, 51.96], [-8.65, 2.55, 51.93], [-0.84, 5.65, 50.31], [-1.97, 1.01, 50.33], [-3.07, 1.01, 48.71], [-8.67, 2.55, 48.71], [-0.84, 5.65, 47.1], [-1.97, 1.01, 47.1], [-3.07, 1.01, 45.49], [-8.67, 2.55, 45.49], [-0.84, 5.65, 43.88], [-1.97, 1.01, 43.88], [-3.07, 1.01, 42.27], [-8.67, 2.55, 42.27], [-0.84, 5.65, 40.65], [-1.97, 1.01, 40.65], [-3.07, 1.01, 39.04], [-8.67, 2.55, 39.04], [-0.84, 5.65, 37.44], [-1.98, 1.01, 37.43], [-3.07, 1.0, 35.8], [-8.67, 2.55, 35.83], [-0.83, 5.64, 34.24], [-1.95, 1.0, 34.19], [-2.91, 0.99, 32.48], [-8.73, 2.57, 32.57], [-5.56, 2.55, 53.22], [-6.51, -2.08, 53.72], [-7.53, -2.09, 51.96], [-4.19, 2.55, 51.93], [-5.3, 2.55, 50.31], [-6.44, -2.08, 50.33], [-7.53, -2.08, 48.71], [-4.2, 2.55, 48.71], [-5.3, 2.55, 47.1], [-6.44, -2.08, 47.1], [-7.53, -2.08, 45.49], [-4.2, 2.55, 45.49], [-5.3, 2.55, 43.88], [-6.44, -2.08, 43.88], [-7.53, -2.08, 42.27], [-4.2, 2.55, 42.27], [-5.3, 2.55, 40.65], [-6.44, -2.08, 40.65], [-7.53, -2.08, 39.04], [-4.2, 2.55, 39.04], [-5.29, 2.56, 37.44], [-6.44, -2.09, 37.42], [-7.53, -2.09, 35.78], [-4.19, 2.56, 35.84], [-5.3, 2.53, 34.26], [-6.41, -2.09, 34.14], [-7.5, -2.07, 32.46], [-4.2, 2.5, 32.7]], "relaxed_positions_A": [[-7.14, 2.06, 6.76], [-5.36, 1.03, 7.29], [-7.14, 0.0, 9.19], [-7.14, 2.06, 11.07], [-5.36, 1.03, 11.52], [-7.14, 2.06, 13.24], [-5.36, 1.03, 13.69], [-7.14, 0.0, 15.58], [-7.14, 2.06, 17.47], [-5.36, 1.03, 17.92], [-7.14, 2.06, 19.64], [-5.36, 1.03, 20.08], [-7.14, 0.0, 21.97], [-7.14, 2.06, 23.86], [-5.36, 1.03, 24.31], [-7.14, 2.08, 26.04], [-5.36, 1.01, 26.48], [-7.13, -0.03, 28.24], [-7.1, 2.12, 30.08], [-5.53, 1.01, 30.59], [-3.57, 2.06, 6.76], [-1.79, 1.03, 7.29], [-3.57, 0.0, 9.19], [-3.57, 2.06, 11.07], [-1.79, 1.03, 11.52], [-3.57, 2.06, 13.24], [-1.79, 1.03, 13.69], [-3.57, 0.0, 15.58], [-3.57, 2.06, 17.47], [-1.79, 1.03, 17.92], [-3.57, 2.06, 19.64], [-1.79, 1.03, 20.08], [-3.57, 0.0, 21.97], [-3.57, 2.06, 23.86], [-1.79, 1.03, 24.31], [-3.59, 2.06, 26.04], [-1.8, 1.04, 26.48], [-3.55, -0.05, 28.45], [-3.67, 2.12, 30.28], [-2.11, 1.04, 31.13], [-5.36, -1.03, 6.76], [-3.57, 4.12, 7.29], [-5.35, 3.1, 9.19], [-5.36, -1.03, 11.07], [-3.57, 4.12, 11.52], [-5.36, -1.03, 13.24], [-3.57, 4.12, 13.69], [-5.36, 3.09, 15.58], [-5.36, -1.03, 17.47], [-3.57, 4.12, 17.92], [-5.36, -1.03, 19.64], [-3.57, 4.12, 20.08], [-5.36, 3.09, 21.97], [-5.36, -1.03, 23.86], [-3.57, 4.12, 24.31], [-5.33, -1.04, 26.01], [-3.56, 4.12, 26.48], [-5.34, 3.18, 28.42], [-5.28, -0.96, 30.38], [-3.03, 4.08, 30.97], [-0.0, 2.06, 6.76], [-7.14, -2.06, 7.29], [-8.93, -3.09, 9.19], [-0.0, 2.06, 11.07], [-7.14, -2.06, 11.52], [0.0, 2.06, 13.24], [-7.14, -2.06, 13.69], [0.0, 0.0, 15.58], [0.0, 2.06, 17.47], [-7.14, -2.06, 17.92], [0.0, 2.06, 19.64], [-7.14, -2.06, 20.08], [0.0, 0.0, 21.97], [0.0, 2.06, 23.86], [-7.14, -2.06, 24.31], [-0.01, 2.06, 26.0], [-7.14, -2.03, 26.46], [-0.03, 0.12, 28.4], [-0.09, 2.15, 30.27], [-7.06, -2.0, 30.98], [-1.79, 5.16, 6.76], [-0.0, 4.12, 7.29], [-1.78, 3.1, 9.19], [-1.79, 5.15, 11.07], [0.0, 4.12, 11.52], [-1.79, 5.15, 13.24], [0.0, 4.12, 13.69], [-1.79, 3.09, 15.58], [-1.79, 5.15, 17.47], [0.0, 4.12, 17.92], [-1.79, 5.15, 19.64], [0.0, 4.12, 20.08], [-1.79, 3.09, 21.97], [-1.79, 5.15, 23.86], [0.0, 4.12, 24.31], [-1.78, 5.15, 26.05], [-8.92, 1.01, 26.48], [-1.84, 3.0, 28.37], [-1.54, 5.27, 30.38], [-8.77, 0.99, 30.34], [-1.1, 2.54, 53.28], [-2.05, 4.08, 53.78], [-3.07, 4.08, 52.02], [-8.65, -0.56, 51.99], [-0.84, 2.54, 50.37], [-1.98, 4.08, 50.39], [-3.07, 4.08, 48.77], [-8.67, -0.56, 48.77], [-0.84, 2.54, 47.16], [-1.97, 4.08, 47.16], [-3.07, 4.08, 45.55], [-8.67, -0.56, 45.54], [-0.84, 2.54, 43.93], [-1.97, 4.08, 43.93], [-3.07, 4.08, 42.32], [-8.67, -0.56, 42.32], [-0.84, 2.54, 40.71], [-1.97, 4.08, 40.71], [-3.07, 4.08, 39.1], [-8.67, -0.56, 39.1], [-0.84, 2.53, 37.5], [-1.97, 4.09, 37.47], [-3.07, 4.09, 35.83], [-8.67, -0.56, 35.9], [-0.87, 2.54, 34.33], [-1.97, 4.09, 34.18], [-3.15, 4.1, 32.57], [-8.71, -0.56, 32.75], [-5.56, -0.56, 53.28], [-6.51, 0.99, 53.78], [-7.53, 0.99, 52.02], [-4.19, -0.56, 51.99], [-5.3, -0.56, 50.37], [-6.44, 0.99, 50.39], [-7.53, 0.99, 48.77], [-4.21, -0.56, 48.77], [-5.3, -0.56, 47.16], [-6.44, 0.99, 47.16], [-7.53, 0.99, 45.55], [-4.21, -0.56, 45.54], [-5.3, -0.56, 43.93], [-6.44, 0.99, 43.93], [-7.53, 0.99, 42.32], [-4.21, -0.56, 42.32], [-5.3, -0.56, 40.71], [-6.44, 0.99, 40.71], [-7.53, 0.99, 39.1], [-4.21, -0.56, 39.1], [-5.3, -0.56, 37.49], [-6.43, 0.99, 37.5], [-7.56, 0.99, 35.93], [-4.22, -0.56, 35.88], [-5.32, -0.55, 34.29], [-6.44, 1.0, 34.33], [-7.75, 1.02, 32.99], [-4.24, -0.53, 32.71], [-1.1, 5.63, 53.28], [-2.05, 0.99, 53.78], [-3.07, 0.99, 52.02], [-8.65, 2.54, 51.99], [-0.84, 5.63, 50.37], [-1.98, 0.99, 50.39], [-3.07, 0.99, 48.77], [-8.67, 2.54, 48.77], [-0.84, 5.63, 47.16], [-1.97, 0.99, 47.16], [-3.07, 0.99, 45.55], [-8.67, 2.54, 45.54], [-0.84, 5.63, 43.93], [-1.97, 0.99, 43.93], [-3.07, 0.99, 42.32], [-8.67, 2.54, 42.32], [-0.84, 5.63, 40.71], [-1.97, 0.99, 40.71], [-3.07, 0.99, 39.1], [-8.67, 2.54, 39.1], [-0.84, 5.63, 37.5], [-1.98, 0.99, 37.48], [-3.08, 0.99, 35.85], [-8.67, 2.55, 35.9], [-0.84, 5.63, 34.32], [-1.97, 0.99, 34.22], [-2.94, 0.99, 32.5], [-8.78, 2.55, 32.6], [-5.56, 2.54, 53.28], [-6.51, -2.1, 53.78], [-7.53, -2.1, 52.02], [-4.19, 2.54, 51.99], [-5.3, 2.54, 50.37], [-6.44, -2.1, 50.39], [-7.53, -2.1, 48.77], [-4.21, 2.54, 48.77], [-5.3, 2.54, 47.16], [-6.44, -2.1, 47.16], [-7.53, -2.1, 45.55], [-4.21, 2.54, 45.54], [-5.3, 2.54, 43.93], [-6.44, -2.1, 43.93], [-7.53, -2.1, 42.32], [-4.21, 2.54, 42.32], [-5.3, 2.54, 40.71], [-6.44, -2.1, 40.71], [-7.53, -2.1, 39.1], [-4.21, 2.54, 39.1], [-5.3, 2.54, 37.49], [-6.44, -2.1, 37.47], [-7.53, -2.1, 35.83], [-4.2, 2.54, 35.88], [-5.31, 2.52, 34.3], [-6.44, -2.11, 34.17], [-7.53, -2.09, 32.48], [-4.23, 2.55, 32.72]], "largest_force_eV_per_A": 0.064}, "run_times": ["structure search with the learned potential PET-MAD and D3 (212 atoms): 596 s on 16 vCPUs (AMD EPYC).", "r²SCAN+rVV10 potentials and edges of a bulk crystal in our DFT code, 2 runs (2 to 5 atoms): 5 to 6 s each on 16 vCPUs (AMD EPYC, Intel Xeon).", "HSE06 band edges of a bulk crystal in our DFT code, 2 runs (2 to 5 atoms): 7 s each on 16 vCPUs (AMD EPYC, Intel Xeon).", "r²SCAN+rVV10 relaxation of a slab in our DFT code, 3 runs (100 to 212 atoms): 82 to 910 s each on 16 vCPUs (AMD EPYC, Intel Xeon).", "r²SCAN+rVV10 single point of a slab in our DFT code, 3 runs (100 to 212 atoms): 65 to 488 s each on 16 vCPUs (AMD EPYC, Intel Xeon)."]}